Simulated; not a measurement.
{"formula": "MgSb2F12", "space_group": "C2", "property": "orbital make-up of the electronic states", "method": {"name": "r²SCAN+rVV10, with Löwdin's projections of the states", "program": "our DFT code", "known_error": "In our tests on 61 crystals, our DFT code and VASP agreed within 0.05 eV on a centre and 1 point on a share nine times in ten, but another choice of orbitals often changes a share by 10 to 60% of itself, and typically moves a centre by 0.1 eV, or by 0.3 for an early metal's d and 0.7 for a metal's p."}, "notes": ["Our DFT code projects the states on free atoms' orbitals, made orthogonal by Löwdin's method, and our own script averages over energy, so counts and shares are approximate.", "A shell's centre is the mean energy of the middle 80% of its filled states, over all its element's atoms, and its marks are the means around their 10% and 90% points. Its count includes its share of the bonds, so a formally empty shell has one too.", "What a shell has below the lowest energy that is counted, as in the 2s bands of N, O and F, is left out, so its count can be short.", "Energies are from the valence-band top, and states are counted down to −12 eV, or −17 for Sb 5s. A shell may have gaps between its marks, so its centre is a mean and needn't be a level. Weight in a distant band can pull a mark far out, and the centre too.", "The shares of the highest filled and the lowest empty state are means over any states that are degenerate with them. Those within 0.3 eV can differ, since a flatter band nearby can outweigh that state.", "The rest of the states lies in shells that aren't named, such as most elements' outer s, or in no orbital, as between the atoms. Most metals' empty p shells aren't projected on, so their neighbours' counts and shares take in part of that weight.", "These states are calculated without spin–orbit coupling, which would split Sb 5p.", "The remaining notes are on the crystal's structure and ground state.", "The gap of a halide in r²SCAN+rVV10 is typically 25 to 35% too narrow, by our tests."], "caution": "The crystal's structure or ground state is in some doubt; see the notes after the results.", "values": {"filled_shells": {"Sb 5s": {"electrons_per_atom": 0.6, "centre_eV": -7.05, "lower_mark_eV": -7.2, "upper_mark_eV": -5.9}, "Sb 5p": {"electrons_per_atom": 0.8, "centre_eV": -3.71, "lower_mark_eV": -4.5, "upper_mark_eV": -1.6}, "F 2p": {"electrons_per_atom": 5.6, "centre_eV": -1.74, "lower_mark_eV": -4.3, "upper_mark_eV": -0.3}}, "shares_within_0.3_eV_of_the_valence_band_top_percent": {"F 2p": 99, "the rest": 1}, "shares_within_0.3_eV_of_the_conduction_band_bottom_percent": {"Sb 5s": 46, "F 2p": 30, "Sb 5p": 1, "the rest": 23}, "shares_of_the_highest_filled_state_percent": {"F 2p": 99, "the rest": 1}, "shares_of_the_lowest_empty_state_percent": {"Sb 5s": 46, "F 2p": 29, "the rest": 25}}, "structure": {"cell": {"a": 4.894, "b": 8.456, "c": 9.285, "beta": 100.61}, "sites": [["Mg", "2a", 0, 0, 0], ["Sb", "4c", 0.0932, 0.6668, 0.2653], ["F", "4c", 0.0931, 0.8254, 0.8723], ["F", "4c", 0.1255, 0.5188, 0.872], ["F", "4c", 0.1487, 0.1558, 0.8724], ["F", "4c", 0.1986, 0.6712, 0.6326], ["F", "4c", 0.202, 0.3289, 0.6339], ["F", "4c", 0.2149, 0.0009, 0.6329]], "relaxed_in": "r²SCAN+rVV10", "starting_structure": "a guess, made by putting other elements into another crystal's structure, and relaxing or resizing it with learned potentials"}, "ground_state": {"method": "r²SCAN+rVV10", "program": "our DFT code", "energy_above_hull_meV_per_atom": 9, "magnetic_order": "none"}, "notes_on_the_results": {"notes": ["The remaining notes are on the crystal's structure and ground state.", "The crystal's relaxation began in space group P1 with 15 atoms in the primitive cell, and ended within 0.03 Å of the higher symmetry of space group C2.", "The crystal lies 9 meV per atom above another structure of this formula, one built by analogy with a form of MnSb₂F₁₂, in space group P-1."]}, "run_times": {"this_property": ["Our DFT code, r²SCAN+rVV10 single point with density of states (15 atoms, 108 k-points, 1,014-point k-mesh for the density of states): 63 s on 16 vCPUs (AMD EPYC)."]}}